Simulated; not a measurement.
{"material": "Pm-3m BaZrO₃(110) on Ia-3 Mg₃P₂(110)", "family": "junctions of semiconductors and insulators", "design": {"substrate": "Mg3P2", "film": "BaZrO3", "fit": 1}, "method": "One abrupt interface between two stoichiometric slabs in vacuum, at 0 K, with the film strained to the substrate. Indices are on the axes of each space group's standard setting. Each crystal was relaxed beforehand in r²SCAN+rVV10 in VASP. The learned potential PET-MAD ranked its faces and endings, and with D3 chose the arrangement, and but for magnetic metals and some other magnets set the film's thinning and inner displacements and each slab's far face, which DFT holds as they are. r²SCAN+rVV10 in our DFT code (PAW, 480 eV, dipole correction) relaxed up to 6 Å on each side of the interface, and the same atoms of each slab alone, for up to three pairs of endings. The values are those of the pair with the highest work of separation less the cost of its two cuts, which is the potential's less what the bare slabs gain in DFT. Band edges are those of the unstrained bulk crystals in HSE06, plus any spin–orbit shift from r²SCAN in VASP, lined up by the atoms' potentials in each slab's middle, and followed to the interface along any field there.", "check_against_measurements": {"summary": "The valence offsets were compared with published measurements on 103 pairs, whatever face was measured, and the conduction offsets on 40, many of them derived from measured gaps. They were 0.91 and 0.93 eV off (root mean square). Half of the valence offsets were within 0.38 eV, but 19 missed by over 1 eV, and the worst by 3.9 eV. Sorted afterwards, those with a face that is said to be made neutral by a partly filled plane, or with a warning of a field, did no better than predicting no change, and those with a gap of over 6 eV were about 1.2 eV off. The work and the dipole are unchecked. About a fifth of the library was added after this comparison: most of its magnets, ordered alloys and semimetals, every crystal of over 24 atoms, and those with Pr, Nd or a noble gas.", "properties": {"valence offset": {"bar": "missed, with a mean error in a change of 0.92 eV, against a bar of 0.35 and 1.76 for predicting no change", "least_change_taken_as_resolved": "0.95 eV"}, "conduction offset": {"bar": "missed, with a mean error in a change of 0.70 eV, against a bar of 0.35 and 1.42 for predicting no change", "least_change_taken_as_resolved": "0.95 eV"}}}, "warnings": ["Only those faces of Mg₃P₂ that have small cells were tried, so it may have one of lower energy.", "Nothing tests how far the two crystals would react in time, or whether this interface could be grown. Other faces, endings or oxygen contents can give very different values."], "caution": "Some of these results are doubtful; see the notes after them.", "substrate": {"formula": "Mg3P2", "space_group": "Ia-3", "lattice_lengths_A": [11.969, 11.969, 11.969], "face": "(110)", "cells_in_the_ending": 1, "outer_planes_before_relaxing": "Mg₃P₃, Mg₃P at 0.5 Å, Mg₄P₃ at 2.3 Å, Mg₂P at 2.5 Å", "on_the_relaxed_bare_face": "each element's outermost atom lies at a depth of 0.0 Å for P and 0.2 Å for Mg", "hse06_gap_eV": 2.23, "r2scan_rvv10_gap_without_spin_orbit_coupling_eV": 1.91, "spin_orbit_coupling_included": false, "bare_ionisation_energy_eV": 5.45, "bare_electron_affinity_eV": 3.21}, "film": {"formula": "BaZrO3", "space_group": "Pm-3m", "lattice_lengths_A": [4.195, 4.195, 4.195], "face": "(110)", "cells_in_the_ending": 1, "outer_planes_before_relaxing": "O, BaZrO at 1.5 Å, O₂ at 3.0 Å (the cut goes through a plane of O₂, and leaves it partly filled, with O)", "on_the_relaxed_bare_face": "each element's outermost atom lies at a depth of 0.0 Å for O, 1.0 Å for Ba and 1.1 Å for Zr", "note": "The lattice lengths are the unstrained crystal's, and the bare levels the strained film's.", "hse06_gap_eV": 4.68, "r2scan_rvv10_gap_without_spin_orbit_coupling_eV": 3.74, "spin_orbit_coupling_included": true, "bare_ionisation_energy_eV": 6.98, "bare_electron_affinity_eV": 2.3}, "fit": "4 cells of BaZrO₃(110) on 1 of Mg₃P₂(110), with [1-1-2] along [1-1-1], in 101.3 Å² and 240 atoms; the film is strained by +0.9% and +0.9% in the plane and −0.5% along its normal", "values": {"valence_offset_eV": -2.5, "conduction_offset_eV": -0.06, "work_of_separation_J_per_m2": 1.91, "shortest_distance_across_A": 1.92, "interface_dipole_eV": -0.97, "alignment": "between types I and II, as the two conduction edges are nearly level"}, "standard_errors": {"valence_offset_eV": 0.18, "conduction_offset_eV": 0.18, "interface_dipole_eV": 0.23, "shortest_distance_across_A": 0.01}, "definitions": {"valence_offset_eV": "The film's valence edge less the substrate's.", "conduction_offset_eV": "The film's conduction edge less the substrate's.", "work_of_separation_J_per_m2": "The energy to part the interface into two relaxed slabs, with the film still strained.", "shortest_distance_across_A": "The shortest distance between an atom of the substrate and one of the film.", "interface_dipole_eV": "How far joining raises the film's levels against the substrate's, from where a common vacuum level puts them.", "standard_errors": "Rough allowances for tied endings, a field in a slab, charge in r²SCAN's bands or a semimetal's gap on the k-mesh. They aren't statistical, and leave out the method's own error."}, "search": ["the learned potential PET-MAD, with D3's dispersion, relaxed 32 placings of 2 pairs of endings, and has a work of separation of 1.99 J/m² for this one", "Mg₃P₂ ends, before relaxing and in one cell of its face, in Mg₃P₃, Mg₃P at 0.5 Å, Mg₄P₃ at 2.3 Å, Mg₂P at 2.5 Å", "BaZrO₃ ends, before relaxing and in one cell of its face, in O, BaZrO at 1.5 Å, O₂ at 3.0 Å (the cut goes through a plane of O₂, and leaves it partly filled, with O)"], "other_endings": ["in the same DFT with Mg₃P₂ ending in Mg₄P₃, Mg₂P at 0.4 Å, Mg₃P₃ at 2.2 Å, Mg₃P at 2.5 Å, which ranks 0.01 J/m² behind: valence offset −2.86 eV, conduction offset −0.42 eV, dipole −1.42 eV and work of separation 1.90 J/m², with a bare ionisation energy of 5.54 eV for Mg₃P₂ and O–Mg nearest across (its joined cell's furthest atom, of Mg, moved 2.37 Å; less sure, for a rearranged joined cell)", "another pair of endings ties with the first, in this ranking or in the potential's alone, so its values could have come first"], "bonding": "shortest distance across 1.92 Å (O–Mg, the film's atom first); contacts within 1.17 times their covalent radii and 0.7 Å of both atoms' shortest: O–Mg 10.9 per nm² at 1.92–2.28 Å, Zr–P 3.9 per nm² at 2.71–2.80 Å, Ba–P 4.9 per nm² at 3.27–3.43 Å", "structure": {"cell_A": [[10.365, 0.0, 0.0], [-3.455, 9.772, 0.0], [0.0, 0.0, 53.76]], "symbols": "P Mg Mg Mg P P Mg Mg Mg P Mg Mg P Mg P P Mg P Mg Mg P Mg Mg Mg P P Mg Mg Mg P Mg Mg P Mg P P Mg P Mg Mg P Mg Mg Mg P P Mg Mg Mg P Mg Mg P Mg P P Mg P Mg Mg P Mg Mg Mg P P Mg Mg Mg P Mg Mg P Mg P P Mg P Mg Mg P Mg Mg Mg P P Mg Mg Mg P Mg Mg P Mg P P Mg P Mg Mg O Ba Zr O O O Ba Zr O O O Ba Zr O O O Ba Zr O O O Ba Zr O O O Ba Zr O O O Ba Zr O O O Ba Zr O O O Ba Zr O O O Ba Zr O O O Ba Zr O O O Ba Zr O O O Ba Zr O O O Ba Zr O O O Ba Zr O O O Ba Zr O O O Ba Zr O O O Ba Zr O O O Ba Zr O O O Ba Zr O O O Ba Zr O O O Ba Zr O O O Ba Zr O O O Ba Zr O O O Ba Zr O O O Ba Zr O O O Ba Zr O O O Ba Zr O O", "substrate_atoms": 100, "positions_from_the_learned_potential_A": [[1.97, 6.04, 6.75], [6.28, 9.11, 7.13], [5.91, 1.08, 7.04], [4.4, 5.84, 7.13], [4.92, 3.38, 7.01], [-1.82, 8.32, 6.94], [7.32, 3.67, 7.5], [2.37, 3.72, 7.4], [-0.38, 6.37, 7.28], [8.39, 1.4, 7.17], [-0.86, 9.65, 8.77], [2.41, 7.29, 8.88], [5.07, 7.51, 8.89], [-0.62, 2.53, 9.06], [-1.61, 4.9, 9.1], [1.68, 9.75, 9.15], [7.6, 7.21, 9.08], [1.86, 2.28, 9.36], [4.47, 2.45, 9.4], [7.69, 0.14, 9.39], [-1.57, 8.42, 11.06], [7.55, 3.7, 11.12], [4.53, 6.31, 11.09], [-0.59, 6.02, 11.2], [1.91, 6.34, 11.25], [8.79, 1.45, 11.26], [2.39, 3.88, 11.34], [0.93, 8.78, 11.4], [0.95, 0.95, 11.41], [5.03, 3.8, 11.44], [4.42, 9.77, 13.08], [-2.63, 7.52, 13.14], [8.47, 5.0, 13.16], [4.28, 2.16, 13.31], [5.18, 7.33, 13.36], [1.73, 2.44, 13.36], [-0.83, 2.73, 13.41], [1.89, 9.66, 13.56], [2.63, 7.14, 13.58], [5.94, 4.89, 13.64], [8.8, 1.11, 15.28], [2.49, 3.9, 15.34], [-0.97, 5.87, 15.34], [1.06, 1.01, 15.39], [-1.89, 8.32, 15.48], [5.02, 3.43, 15.48], [0.61, 8.66, 15.56], [5.85, 8.37, 15.61], [6.3, 1.2, 15.61], [1.56, 6.22, 15.68], [6.08, 4.79, 17.32], [9.31, 2.41, 17.37], [1.56, 2.56, 17.39], [2.85, 7.46, 17.54], [5.18, -0.0, 17.59], [-1.73, 4.89, 17.59], [4.06, 2.31, 17.65], [5.35, 7.21, 17.79], [-2.4, 7.36, 17.81], [0.83, 4.98, 17.87], [5.35, 3.55, 19.51], [0.61, 8.57, 19.57], [1.06, 1.4, 19.57], [6.3, 1.11, 19.62], [8.8, 1.45, 19.71], [1.89, 6.34, 19.71], [5.85, 8.76, 19.79], [7.88, 3.9, 19.84], [4.42, 5.87, 19.85], [-1.89, 8.67, 19.91], [0.76, 5.04, 21.58], [4.28, 2.68, 21.56], [5.0, 0.1, 21.62], [-2.47, 7.1, 21.71], [1.66, 2.53, 21.72], [5.26, 7.16, 21.81], [2.69, 7.53, 21.98], [8.65, 4.74, 22.16], [9.4, 2.29, 22.06], [2.46, 0.1, 22.09], [1.66, 6.08, 23.86], [5.68, 8.62, 23.7], [5.79, 1.0, 23.77], [3.71, 5.6, 25.26], [5.01, 3.61, 23.89], [-2.07, 8.48, 23.87], [6.69, 5.65, 23.87], [2.43, 3.52, 23.82], [-0.23, 4.56, 24.63], [8.44, 1.25, 24.19], [0.45, 0.72, 25.23], [0.18, 7.88, 25.1], [5.17, 7.41, 25.93], [7.12, 3.09, 25.3], [8.26, 5.09, 26.06], [4.98, 0.04, 25.99], [-2.59, 7.66, 26.25], [1.5, 2.76, 25.97], [4.22, 2.62, 26.21], [4.0, 9.61, 26.04], [3.43, 5.24, 47.01], [2.41, 0.13, 46.03], [2.52, 3.94, 45.94], [4.03, 2.41, 46.04], [1.42, 2.39, 44.66], [3.14, 4.81, 44.29], [4.12, 2.54, 42.99], [0.68, 1.34, 43.04], [2.38, 0.08, 43.04], [3.25, 4.98, 41.55], [1.53, 2.53, 41.55], [2.39, 0.09, 40.07], [2.39, 3.76, 40.07], [4.12, 2.53, 40.07], [1.53, 2.53, 38.59], [3.25, 4.98, 38.59], [4.12, 2.53, 37.12], [0.66, 1.31, 37.12], [2.39, 0.09, 37.12], [3.25, 4.98, 35.64], [1.53, 2.53, 35.64], [2.39, 0.09, 34.17], [2.39, 3.76, 34.17], [4.12, 2.53, 34.17], [1.53, 2.53, 32.69], [3.25, 4.98, 32.69], [4.11, 2.57, 31.25], [0.65, 1.33, 31.22], [2.43, 0.14, 31.18], [3.21, 4.9, 29.85], [1.34, 2.51, 29.64], [2.45, 0.11, 28.29], [2.38, 3.81, 28.29], [3.96, 2.34, 28.39], [3.57, 4.83, 27.04], [6.89, 2.79, 47.01], [2.41, 7.46, 46.03], [5.97, 1.49, 45.94], [4.03, 9.74, 46.04], [1.42, 9.72, 44.66], [6.59, 2.36, 44.29], [7.58, 0.1, 42.99], [0.68, 8.67, 43.04], [2.38, 7.41, 43.04], [6.71, 2.53, 41.55], [4.98, 0.09, 41.55], [2.39, 7.42, 40.07], [5.84, 1.31, 40.07], [7.57, 0.09, 40.07], [4.98, 0.09, 38.59], [6.71, 2.53, 38.59], [7.57, 0.09, 37.12], [0.66, 8.64, 37.12], [2.39, 7.42, 37.12], [6.71, 2.53, 35.64], [4.98, 0.09, 35.64], [2.39, 7.42, 34.17], [5.84, 1.31, 34.17], [7.57, 0.09, 34.17], [4.98, 0.09, 32.69], [6.71, 2.53, 32.69], [7.58, 0.11, 31.26], [0.67, 8.64, 31.23], [2.36, 7.37, 31.26], [6.67, 2.45, 29.8], [1.63, 9.68, 29.65], [2.37, 7.32, 28.22], [5.85, 1.32, 28.31], [7.72, 0.27, 28.02], [6.18, 2.74, 26.94], [-0.02, 7.68, 47.01], [9.32, 2.57, 46.03], [-0.94, 6.38, 45.94], [0.57, 4.85, 46.04], [8.33, 4.83, 44.66], [-0.32, 7.25, 44.29], [0.67, 4.98, 42.99], [7.59, 3.79, 43.04], [9.29, 2.52, 43.04], [-0.2, 7.42, 41.55], [8.44, 4.98, 41.55], [9.3, 2.53, 40.07], [-1.06, 6.2, 40.07], [0.66, 4.98, 40.07], [8.44, 4.98, 38.59], [-0.2, 7.42, 38.59], [0.66, 4.98, 37.12], [7.57, 3.76, 37.12], [9.3, 2.53, 37.12], [-0.2, 7.42, 35.64], [8.44, 4.98, 35.64], [9.3, 2.53, 34.17], [-1.06, 6.2, 34.17], [0.66, 4.98, 34.17], [8.44, 4.98, 32.69], [-0.2, 7.42, 32.69], [0.66, 5.0, 31.25], [7.58, 3.75, 31.22], [9.27, 2.49, 31.27], [-0.26, 7.39, 29.8], [8.48, 4.83, 29.67], [9.35, 2.57, 28.18], [-1.02, 6.2, 28.3], [0.73, 5.11, 28.38], [-0.59, 7.61, 26.91], [-0.02, 0.35, 47.01], [5.87, 5.01, 46.03], [5.97, 8.82, 45.94], [7.48, 7.29, 46.04], [4.87, 7.27, 44.66], [6.59, 9.69, 44.29], [7.58, 7.43, 42.99], [4.14, 6.23, 43.04], [5.84, 4.97, 43.04], [10.16, 0.09, 41.55], [4.98, 7.42, 41.55], [5.84, 4.98, 40.07], [5.84, 8.64, 40.07], [7.57, 7.42, 40.07], [4.98, 7.42, 38.59], [10.16, 0.09, 38.59], [7.57, 7.42, 37.12], [4.12, 6.2, 37.12], [5.84, 4.98, 37.12], [10.16, 0.09, 35.64], [4.98, 7.42, 35.64], [5.84, 4.98, 34.17], [5.84, 8.64, 34.17], [7.57, 7.42, 34.17], [4.98, 7.42, 32.69], [10.16, 0.09, 32.69], [7.59, 7.43, 31.26], [4.1, 6.21, 31.22], [5.87, 5.02, 31.19], [10.09, 0.03, 29.82], [4.78, 7.46, 29.63], [5.87, 5.0, 28.28], [5.92, 8.65, 28.32], [7.47, 7.27, 28.46], [-3.24, 9.57, 26.95]], "relaxed_positions_A": [[1.97, 6.04, 6.75], [6.28, 9.11, 7.13], [5.91, 1.08, 7.04], [4.4, 5.84, 7.13], [4.92, 3.38, 7.01], [-1.82, 8.32, 6.94], [7.32, 3.67, 7.5], [2.37, 3.72, 7.4], [-0.38, 6.37, 7.28], [8.39, 1.4, 7.17], [-0.86, 9.65, 8.77], [2.41, 7.29, 8.88], [5.07, 7.51, 8.89], [-0.62, 2.53, 9.06], [-1.61, 4.9, 9.1], [1.68, 9.75, 9.15], [7.6, 7.21, 9.08], [1.86, 2.28, 9.36], [4.47, 2.45, 9.4], [7.69, 0.14, 9.39], [-1.57, 8.42, 11.06], [7.55, 3.7, 11.12], [4.53, 6.31, 11.09], [-0.59, 6.02, 11.2], [1.91, 6.34, 11.25], [8.79, 1.45, 11.26], [2.39, 3.88, 11.34], [0.93, 8.78, 11.4], [0.95, 0.95, 11.41], [5.03, 3.8, 11.44], [4.42, 9.77, 13.08], [-2.63, 7.52, 13.14], [8.47, 5.0, 13.16], [4.28, 2.16, 13.31], [5.18, 7.33, 13.36], [1.73, 2.44, 13.36], [-0.83, 2.73, 13.41], [1.89, 9.66, 13.56], [2.63, 7.14, 13.58], [5.94, 4.89, 13.64], [8.8, 1.11, 15.28], [2.49, 3.9, 15.34], [-0.97, 5.87, 15.34], [1.06, 1.01, 15.39], [-1.89, 8.32, 15.48], [5.02, 3.43, 15.48], [0.61, 8.66, 15.56], [5.85, 8.37, 15.61], [6.3, 1.2, 15.61], [1.56, 6.22, 15.68], [6.08, 4.79, 17.32], [9.31, 2.41, 17.37], [1.56, 2.56, 17.39], [2.85, 7.46, 17.54], [5.18, 0.0, 17.59], [-1.73, 4.89, 17.59], [4.06, 2.31, 17.65], [5.35, 7.21, 17.79], [-2.4, 7.36, 17.81], [0.83, 4.98, 17.87], [5.35, 3.55, 19.51], [0.61, 8.57, 19.57], [1.06, 1.4, 19.57], [6.3, 1.11, 19.62], [8.8, 1.45, 19.71], [1.89, 6.34, 19.71], [5.85, 8.76, 19.79], [7.88, 3.9, 19.84], [4.42, 5.87, 19.85], [-1.89, 8.67, 19.91], [0.77, 5.05, 21.6], [4.28, 2.68, 21.57], [5.0, 0.1, 21.63], [-2.46, 7.11, 21.72], [1.66, 2.53, 21.73], [5.27, 7.15, 21.82], [2.69, 7.53, 21.98], [8.66, 4.74, 22.17], [9.38, 2.27, 22.08], [2.44, 0.09, 22.09], [1.67, 6.08, 23.88], [5.67, 8.57, 23.75], [5.76, 0.98, 23.8], [3.73, 5.58, 25.28], [5.0, 3.58, 23.92], [-2.07, 8.48, 23.9], [6.73, 5.59, 23.85], [2.43, 3.47, 23.86], [-0.22, 4.55, 24.66], [8.41, 1.22, 24.2], [0.42, 0.71, 25.26], [0.18, 7.89, 25.14], [5.14, 7.4, 26.02], [7.12, 3.07, 25.35], [8.26, 5.09, 26.09], [4.95, 0.08, 26.05], [-2.6, 7.66, 26.29], [1.42, 2.78, 26.02], [4.24, 2.71, 26.3], [3.99, 9.61, 26.08], [3.45, 5.25, 47.06], [2.43, 0.15, 46.08], [2.53, 3.95, 45.99], [4.04, 2.42, 46.09], [1.43, 2.4, 44.71], [3.15, 4.82, 44.34], [4.14, 2.56, 43.04], [0.69, 1.36, 43.09], [2.4, 0.1, 43.08], [3.27, 5.0, 41.6], [1.54, 2.55, 41.6], [2.4, 0.11, 40.12], [2.4, 3.77, 40.12], [4.13, 2.55, 40.12], [1.54, 2.55, 38.64], [3.27, 5.0, 38.64], [4.13, 2.55, 37.17], [0.68, 1.33, 37.17], [2.4, 0.11, 37.17], [3.27, 5.0, 35.69], [1.54, 2.55, 35.69], [2.4, 0.11, 34.21], [2.4, 3.77, 34.21], [4.13, 2.55, 34.21], [1.54, 2.55, 32.74], [3.27, 5.0, 32.74], [4.13, 2.58, 31.29], [0.67, 1.35, 31.26], [2.43, 0.16, 31.24], [3.25, 4.92, 29.87], [1.37, 2.54, 29.68], [2.45, 0.13, 28.33], [2.38, 3.83, 28.33], [3.97, 2.34, 28.47], [3.67, 4.65, 27.0], [6.9, 2.81, 47.06], [2.43, 7.47, 46.08], [5.99, 1.51, 45.99], [4.04, 9.75, 46.09], [1.43, 9.73, 44.71], [6.6, 2.38, 44.34], [7.59, 0.12, 43.04], [0.69, 8.69, 43.09], [2.4, 7.43, 43.08], [6.72, 2.55, 41.6], [4.99, 0.11, 41.6], [2.4, 7.44, 40.12], [5.86, 1.33, 40.12], [7.59, 0.11, 40.12], [4.99, 0.11, 38.64], [6.72, 2.55, 38.64], [7.59, 0.11, 37.17], [0.68, 8.66, 37.17], [2.4, 7.44, 37.17], [6.72, 2.55, 35.69], [4.99, 0.11, 35.69], [2.4, 7.44, 34.21], [5.86, 1.33, 34.21], [7.59, 0.11, 34.21], [4.99, 0.11, 32.74], [6.72, 2.55, 32.74], [7.6, 0.11, 31.31], [0.68, 8.65, 31.27], [2.37, 7.39, 31.32], [6.69, 2.44, 29.88], [1.63, 9.68, 29.7], [2.37, 7.4, 28.28], [5.86, 1.35, 28.37], [7.71, 0.26, 28.06], [6.23, 2.77, 27.02], [-0.01, 7.7, 47.06], [9.34, 2.59, 46.08], [-0.92, 6.4, 45.99], [0.59, 4.87, 46.09], [8.34, 4.85, 44.71], [-0.31, 7.27, 44.34], [0.68, 5.0, 43.04], [7.6, 3.8, 43.09], [9.31, 2.54, 43.08], [-0.19, 7.44, 41.6], [8.45, 5.0, 41.6], [9.31, 2.55, 40.12], [-1.05, 6.22, 40.12], [0.68, 5.0, 40.12], [8.45, 5.0, 38.64], [-0.19, 7.44, 38.64], [0.68, 5.0, 37.17], [7.59, 3.77, 37.17], [9.31, 2.55, 37.17], [-0.19, 7.44, 35.69], [8.45, 5.0, 35.69], [9.31, 2.55, 34.21], [-1.05, 6.22, 34.21], [0.68, 5.0, 34.21], [8.45, 5.0, 32.74], [-0.19, 7.44, 32.74], [0.68, 5.0, 31.28], [7.6, 3.77, 31.26], [9.3, 2.53, 31.33], [-0.27, 7.41, 29.87], [8.49, 4.83, 29.7], [9.33, 2.57, 28.23], [-1.0, 6.22, 28.33], [0.77, 5.16, 28.43], [-0.61, 7.63, 26.96], [-0.01, 0.37, 47.06], [5.88, 5.03, 46.08], [5.99, 8.84, 45.99], [7.5, 7.31, 46.09], [4.89, 7.29, 44.71], [6.6, 9.71, 44.34], [7.59, 7.45, 43.04], [4.15, 6.25, 43.09], [5.85, 4.98, 43.08], [10.18, 0.11, 41.6], [4.99, 7.44, 41.6], [5.86, 5.0, 40.12], [5.86, 8.66, 40.12], [7.59, 7.44, 40.12], [4.99, 7.44, 38.64], [10.18, 0.11, 38.64], [7.59, 7.44, 37.17], [4.13, 6.22, 37.17], [5.86, 5.0, 37.17], [10.18, 0.11, 35.69], [4.99, 7.44, 35.69], [5.86, 5.0, 34.21], [5.86, 8.66, 34.21], [7.59, 7.44, 34.21], [4.99, 7.44, 32.74], [10.18, 0.11, 32.74], [7.61, 7.44, 31.29], [4.12, 6.22, 31.26], [5.89, 5.04, 31.25], [10.08, 0.07, 29.88], [4.8, 7.47, 29.69], [5.89, 5.04, 28.35], [5.93, 8.68, 28.36], [7.48, 7.3, 28.52], [-3.22, 9.56, 26.99]], "largest_force_eV_per_A": 0.022}, "notes_on_the_results": {"warnings": ["BaZrO₃'s bare levels, and so the dipole, are those of its partly filled plane, and may be far from a real surface's. So may the line-up, where the crystals hardly bond.", "The joined cell has rearranged, moving an atom of Mg in Mg₃P₂ by 2.8 Å, and another search could end elsewhere."]}, "run_times": ["structure search with the learned potential PET-MAD and D3 (240 atoms): 924 s on 16 vCPUs (AMD EPYC).", "r²SCAN+rVV10 potentials and edges of a bulk crystal in our DFT code, 2 runs (5 to 40 atoms): 5 to 16 s each on 16 vCPUs (AMD EPYC, Intel Xeon).", "HSE06 band edges of a bulk crystal in our DFT code, 2 runs (5 to 40 atoms): 5 to 53 s each on 16 vCPUs (AMD EPYC, Intel Xeon).", "r²SCAN+rVV10 relaxation of a slab in our DFT code, 5 runs (100 to 240 atoms): 61 to 1,150 s each on 16 vCPUs (AMD EPYC).", "r²SCAN+rVV10 single point of a slab in our DFT code, 5 runs (100 to 240 atoms): 29 to 259 s each on 16 vCPUs (AMD EPYC, Intel Xeon)."]}